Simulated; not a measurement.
{"material": "P4/nmm ThOTe(001) on P4₃2₁2 ZnP₂(001)", "family": "junctions of semiconductors and insulators", "design": {"substrate": "ZnP2", "film": "ThOTe", "fit": 1}, "method": "One abrupt interface between two stoichiometric slabs in vacuum, at 0 K, with the film strained to the substrate. Indices are on the axes of each space group's standard setting. Each crystal was relaxed beforehand in r²SCAN+rVV10 in VASP. The learned potential PET-MAD ranked its faces and endings, and with D3 chose the arrangement, and but for magnetic metals and some other magnets set the film's thinning and inner displacements and each slab's far face, which DFT holds as they are. r²SCAN+rVV10 in our DFT code (PAW, 480 eV, dipole correction) relaxed up to 6 Å on each side of the interface, and the same atoms of each slab alone, for up to three pairs of endings. The values are those of the pair with the highest work of separation less the cost of its two cuts, which is the potential's less what the bare slabs gain in DFT. Band edges are those of the unstrained bulk crystals in HSE06, plus any spin–orbit shift from r²SCAN in VASP, lined up by the atoms' potentials in each slab's middle, and followed to the interface along any field there.", "check_against_measurements": {"summary": "The valence offsets were compared with published measurements on 103 pairs, whatever face was measured, and the conduction offsets on 40, many of them derived from measured gaps. They were 0.91 and 0.93 eV off (root mean square). Half of the valence offsets were within 0.38 eV, but 19 missed by over 1 eV, and the worst by 3.9 eV. Sorted afterwards, those with a face that is said to be made neutral by a partly filled plane, or with a warning of a field, did no better than predicting no change, and those with a gap of over 6 eV were about 1.2 eV off. The work and the dipole are unchecked. About a fifth of the library was added after this comparison: most of its magnets, ordered alloys and semimetals, every crystal of over 24 atoms, and those with Pr, Nd or a noble gas.", "properties": {"valence offset": {"bar": "missed, with a mean error in a change of 0.92 eV, against a bar of 0.35 and 1.76 for predicting no change", "least_change_taken_as_resolved": "0.95 eV"}, "conduction offset": {"bar": "missed, with a mean error in a change of 0.70 eV, against a bar of 0.35 and 1.42 for predicting no change", "least_change_taken_as_resolved": "0.95 eV"}}}, "warnings": ["Nothing tests how far the two crystals would react in time, or whether this interface could be grown. Other faces, endings or oxygen contents can give very different values."], "substrate": {"formula": "ZnP2", "space_group": "P4_32_12", "lattice_lengths_A": [5.037, 5.037, 18.366], "face": "(001)", "cells_in_the_ending": 1, "outer_planes_before_relaxing": "ZnP, P₂ at 1.4 Å, ZnP at 2.7 Å", "on_the_relaxed_bare_face": "each element's outermost atom lies at a depth of 0.0 Å for P and 0.4 Å for Zn", "hse06_gap_eV": 2.12, "r2scan_rvv10_gap_without_spin_orbit_coupling_eV": 1.59, "spin_orbit_coupling_included": true, "bare_ionisation_energy_eV": 5.39, "bare_electron_affinity_eV": 3.26}, "film": {"formula": "ThOTe", "space_group": "P4/nmm", "lattice_lengths_A": [4.131, 4.131, 7.666], "face": "(001)", "cells_in_the_ending": 1, "outer_planes_before_relaxing": "Te, Th at 1.5 Å, O₂ at 2.8 Å", "on_the_relaxed_bare_face": "each element's outermost atom lies at a depth of 0.0 Å for Te, 1.7 Å for Th and 3.0 Å for O", "note": "The lattice lengths are the unstrained crystal's, and the bare levels the strained film's.", "hse06_gap_eV": 0.54, "r2scan_rvv10_gap_without_spin_orbit_coupling_eV": 0.61, "spin_orbit_coupling_included": true, "bare_ionisation_energy_eV": 5.3, "bare_electron_affinity_eV": 4.76}, "fit": "8 cells of ThOTe(001) on 5 of ZnP₂(001), with [1-10] along [120], in 126.8 Å² and 264 atoms; the film is strained by −3.6% and −3.6% in the plane and +7.7% along its normal", "values": {"valence_offset_eV": -0.06, "conduction_offset_eV": -1.65, "work_of_separation_J_per_m2": 0.28, "shortest_distance_across_A": 3.28, "interface_dipole_eV": -0.15, "alignment": "between types I and II, as the two valence edges are nearly level"}, "standard_errors": {}, "definitions": {"valence_offset_eV": "The film's valence edge less the substrate's.", "conduction_offset_eV": "The film's conduction edge less the substrate's.", "work_of_separation_J_per_m2": "The energy to part the interface into two relaxed slabs, with the film still strained.", "shortest_distance_across_A": "The shortest distance between an atom of the substrate and one of the film.", "interface_dipole_eV": "How far joining raises the film's levels against the substrate's, from where a common vacuum level puts them."}, "search": ["the learned potential PET-MAD, with D3's dispersion, relaxed 32 placings, and has a work of separation of 0.36 J/m² for this one", "ZnP₂ ends, before relaxing and in one cell of its face, in ZnP, P₂ at 1.4 Å, ZnP at 2.7 Å", "ThOTe ends, before relaxing and in one cell of its face, in Te, Th at 1.5 Å, O₂ at 2.8 Å"], "other_endings": [], "bonding": "shortest distance across 3.28 Å (Te–P, the film's atom first); contacts within 1.17 times their covalent radii and 0.7 Å of both atoms' shortest: none", "structure": {"cell_A": [[5.037, 10.073, 0.0], [-10.073, 5.037, 0.0], [0.0, 0.0, 56.0]], "symbols": "Zn P P P P Zn Zn P P P P Zn Zn P P P P Zn Zn P P P P Zn Zn P P P P Zn Zn P P P P Zn Zn P P P P Zn Zn P P P P Zn Zn P P P P Zn Zn P P P P Zn Zn P P P P Zn Zn P P P P Zn Zn P P P P Zn Zn P P P P Zn Zn P P P P Zn Zn P P P P Zn Zn P P P P Zn Zn P P P P Zn Zn P P P P Zn Zn P P P P Zn Te Th O O Th Te Te Th O O Th Te Te Th O O Th Te Te Th O O Th Te Te Th O O Th Te Te Th O O Th Te Te Th O O Th Te Te Th O O Th Te Te Th O O Th Te Te Th O O Th Te Te Th O O Th Te Te Th O O Th Te Te Th O O Th Te Te Th O O Th Te Te Th O O Th Te Te Th O O Th Te Te Th O O Th Te Te Th O O Th Te Te Th O O Th Te Te Th O O Th Te Te Th O O Th Te Te Th O O Th Te Te Th O O Th Te Te Th O O Th Te", "substrate_atoms": 120, "positions_from_the_learned_potential_A": [[-3.0, 9.44, 7.62], [-1.41, 6.05, 7.22], [-2.4, 7.43, 8.57], [-5.0, 5.07, 8.61], [-4.07, 6.63, 9.81], [-0.7, 8.3, 9.96], [-3.29, 5.72, 11.81], [-1.61, 9.07, 11.96], [-0.04, 9.98, 13.16], [-2.48, 7.46, 13.19], [-0.91, 6.56, 14.39], [-4.26, 8.24, 14.54], [-1.84, 5.81, 16.4], [-3.52, 9.16, 16.56], [-2.61, 7.6, 17.75], [-0.1, 10.03, 17.78], [-0.99, 8.45, 18.97], [-4.35, 6.78, 19.12], [-1.79, 9.36, 20.96], [-3.45, 6.0, 21.09], [-5.0, 5.09, 22.28], [-2.66, 7.65, 22.34], [-4.1, 8.54, 23.66], [-0.81, 6.98, 23.6], [-8.04, 4.4, 7.62], [-1.41, 11.08, 7.22], [-2.4, 12.47, 8.57], [-5.0, 10.11, 8.61], [-4.07, 11.66, 9.81], [-5.73, 3.27, 9.96], [-3.29, 10.75, 11.81], [-6.64, 4.04, 11.96], [-5.08, 4.94, 13.16], [-2.48, 12.5, 13.19], [-0.91, 11.59, 14.39], [-4.26, 13.27, 14.54], [-1.84, 10.85, 16.4], [-3.52, 14.2, 16.56], [-2.61, 12.63, 17.75], [-5.13, 5.0, 17.78], [-6.02, 3.42, 18.97], [-4.35, 11.81, 19.14], [-6.8, 4.32, 20.98], [-3.46, 11.0, 21.13], [-5.02, 10.08, 22.35], [-2.57, 12.64, 22.34], [-3.98, 13.61, 23.64], [-0.63, 12.02, 23.54], [2.03, 4.4, 7.62], [-6.44, 6.05, 7.22], [-7.44, 7.43, 8.57], [-10.04, 5.07, 8.61], [-9.1, 6.63, 9.81], [-5.73, 8.3, 9.96], [-8.33, 5.72, 11.81], [-6.64, 9.07, 11.96], [-5.08, 9.98, 13.16], [-7.51, 7.46, 13.19], [-5.95, 6.56, 14.39], [0.77, 3.2, 14.54], [-6.87, 5.81, 16.4], [1.52, 4.12, 16.56], [-7.65, 7.6, 17.75], [-5.13, 10.03, 17.78], [-6.03, 8.46, 18.98], [0.69, 1.73, 19.14], [-6.81, 9.37, 21.0], [-8.49, 5.99, 21.14], [-10.02, 5.1, 22.4], [-7.63, 7.64, 22.37], [1.0, 3.6, 23.6], [-5.78, 6.86, 23.62], [2.03, 9.44, 7.62], [-6.44, 11.08, 7.22], [2.63, 7.43, 8.57], [0.03, 5.07, 8.61], [0.97, 6.63, 9.81], [-5.73, 13.34, 9.96], [1.74, 5.72, 11.81], [3.43, 9.07, 11.96], [-5.08, 15.01, 13.16], [2.56, 7.46, 13.19], [-5.95, 11.59, 14.39], [0.77, 8.24, 14.54], [-6.87, 10.85, 16.4], [1.52, 9.16, 16.56], [2.42, 7.6, 17.75], [4.94, 10.03, 17.78], [4.05, 8.47, 18.99], [0.69, 6.77, 19.14], [3.3, 9.38, 21.03], [1.58, 6.02, 21.14], [0.01, 5.11, 22.34], [2.36, 7.68, 22.4], [0.87, 8.67, 23.6], [-5.7, 12.05, 23.4], [-3.0, 4.4, 7.62], [-1.41, 1.01, 7.22], [-2.4, 2.39, 8.57], [0.03, 10.11, 8.61], [0.97, 11.66, 9.81], [-0.7, 3.27, 9.96], [1.74, 10.75, 11.81], [-1.61, 4.04, 11.96], [-0.04, 4.94, 13.16], [-2.48, 2.42, 13.19], [-0.91, 1.52, 14.39], [-4.26, 3.2, 14.54], [3.2, 10.85, 16.4], [-3.52, 4.12, 16.56], [-2.61, 2.56, 17.75], [-0.1, 5.0, 17.78], [-0.98, 3.42, 18.98], [0.7, 11.81, 19.13], [-1.76, 4.33, 20.99], [1.62, 11.06, 21.12], [0.0, 10.16, 22.24], [-2.61, 2.64, 22.39], [-4.04, 3.66, 23.65], [-0.7, 1.98, 23.6], [-8.51, 6.74, 48.78], [-7.25, 9.26, 47.17], [0.94, 3.6, 45.84], [-6.61, 7.38, 45.84], [-8.51, 6.75, 44.52], [-7.25, 9.27, 42.92], [-8.5, 6.75, 40.51], [-7.24, 9.27, 38.92], [0.94, 3.6, 37.59], [-6.62, 7.37, 37.59], [-8.51, 6.75, 36.25], [-7.25, 9.27, 34.66], [-8.5, 6.75, 32.26], [-7.24, 9.25, 30.69], [0.93, 3.59, 29.33], [-6.58, 7.37, 29.31], [-8.51, 6.76, 28.05], [-7.21, 9.3, 26.4], [-5.99, 11.78, 48.78], [-4.73, 14.3, 47.17], [3.46, 8.64, 45.84], [-4.1, 12.41, 45.84], [-5.99, 11.78, 44.52], [-4.73, 14.3, 42.92], [-5.98, 11.78, 40.51], [-4.72, 14.3, 38.92], [3.46, 8.64, 37.59], [-4.1, 12.41, 37.59], [-5.99, 11.78, 36.25], [-4.73, 14.3, 34.66], [-5.98, 11.78, 32.26], [-4.72, 14.31, 30.69], [3.46, 8.64, 29.42], [-4.07, 12.42, 29.38], [-5.97, 11.78, 28.11], [-4.79, 14.36, 26.55], [-2.21, 13.04, 48.78], [-5.99, 5.49, 47.17], [-7.87, 4.86, 45.84], [-5.36, 3.6, 45.84], [-2.21, 13.04, 44.52], [-5.99, 5.49, 42.92], [-2.21, 13.04, 40.51], [-5.98, 5.49, 38.92], [-7.87, 4.86, 37.59], [-5.36, 3.6, 37.59], [-2.21, 13.04, 36.25], [-5.99, 5.49, 34.66], [-2.21, 13.04, 32.26], [-5.97, 5.49, 30.66], [-7.84, 4.88, 29.32], [-5.35, 3.62, 29.26], [-2.23, 13.04, 28.03], [-6.03, 5.54, 26.19], [-3.47, 4.23, 48.78], [-2.21, 6.75, 47.17], [-4.1, 6.12, 45.84], [-1.58, 4.86, 45.84], [-3.47, 4.23, 44.52], [-2.21, 6.75, 42.92], [-3.47, 4.23, 40.51], [-2.21, 6.75, 38.92], [-4.09, 6.12, 37.59], [-1.58, 4.86, 37.59], [-3.47, 4.23, 36.25], [-2.21, 6.75, 34.66], [-3.47, 4.23, 32.26], [-2.22, 6.73, 30.66], [-4.08, 6.11, 29.23], [-1.6, 4.84, 29.27], [-3.48, 4.22, 27.94], [-2.08, 6.74, 26.2], [-4.73, 8.0, 48.78], [-3.47, 10.52, 47.17], [-5.36, 9.89, 45.84], [-2.84, 8.63, 45.84], [-4.73, 8.01, 44.52], [-3.47, 10.53, 42.92], [-4.72, 8.01, 40.51], [-3.47, 10.53, 38.92], [-5.35, 9.9, 37.59], [-2.84, 8.63, 37.59], [-4.73, 8.01, 36.25], [-3.47, 10.53, 34.66], [-4.72, 8.01, 32.26], [-3.46, 10.52, 30.69], [-5.32, 9.87, 29.36], [-2.84, 8.61, 29.3], [-4.73, 8.03, 27.97], [-3.48, 10.61, 26.37], [-0.95, 9.26, 48.78], [0.31, 11.78, 47.17], [-1.58, 11.15, 45.84], [0.94, 9.89, 45.84], [-0.95, 9.26, 44.52], [0.31, 11.79, 42.92], [-0.95, 9.27, 40.51], [0.31, 11.78, 38.92], [-1.58, 11.16, 37.59], [0.94, 9.89, 37.59], [-0.95, 9.27, 36.25], [0.31, 11.79, 34.66], [-0.95, 9.27, 32.26], [0.3, 11.8, 30.68], [-1.57, 11.16, 29.33], [0.91, 9.9, 29.36], [-0.96, 9.25, 28.05], [0.24, 11.67, 26.31], [2.83, 10.52, 48.78], [-0.95, 2.97, 47.17], [-2.84, 2.34, 45.84], [-0.32, 1.08, 45.84], [2.82, 10.52, 44.52], [-0.95, 2.97, 42.92], [2.83, 10.52, 40.51], [-0.95, 2.97, 38.92], [-2.84, 2.34, 37.59], [-0.32, 1.08, 37.59], [2.83, 10.52, 36.25], [-0.95, 2.97, 34.66], [2.83, 10.52, 32.26], [-0.97, 2.98, 30.69], [-2.87, 2.36, 29.31], [-0.33, 1.12, 29.38], [2.81, 10.51, 28.1], [-1.0, 2.88, 26.34], [0.31, 5.49, 48.78], [1.57, 8.0, 47.17], [-0.32, 7.38, 45.84], [2.2, 6.12, 45.84], [0.3, 5.49, 44.52], [1.57, 8.01, 42.92], [0.31, 5.49, 40.51], [1.57, 8.01, 38.92], [-0.32, 7.38, 37.59], [2.2, 6.12, 37.59], [0.31, 5.49, 36.25], [1.57, 8.01, 34.66], [0.31, 5.49, 32.26], [1.56, 8.0, 30.69], [-0.34, 7.35, 29.34], [2.2, 6.08, 29.4], [0.34, 5.48, 28.04], [1.65, 7.95, 26.54]], "relaxed_positions_A": [[-3.0, 9.44, 7.62], [-1.41, 6.05, 7.22], [-2.4, 7.43, 8.57], [-5.0, 5.07, 8.61], [-4.07, 6.63, 9.81], [-0.7, 8.3, 9.96], [-3.29, 5.72, 11.81], [-1.61, 9.07, 11.96], [-0.04, 9.98, 13.16], [-2.48, 7.46, 13.19], [-0.91, 6.56, 14.39], [-4.26, 8.24, 14.54], [-1.84, 5.81, 16.4], [-3.52, 9.16, 16.56], [-2.61, 7.6, 17.75], [-0.1, 10.03, 17.78], [-0.99, 8.46, 18.98], [-4.35, 6.78, 19.13], [-1.76, 9.38, 20.98], [-3.43, 6.03, 21.14], [-4.97, 5.09, 22.34], [-2.62, 7.67, 22.39], [-4.01, 8.63, 23.73], [-0.65, 7.06, 23.44], [-8.04, 4.4, 7.62], [-1.41, 11.08, 7.22], [-2.4, 12.47, 8.57], [-5.0, 10.11, 8.61], [-4.07, 11.66, 9.81], [-5.73, 3.27, 9.96], [-3.29, 10.75, 11.81], [-6.64, 4.04, 11.96], [-5.08, 4.94, 13.16], [-2.48, 12.5, 13.19], [-0.91, 11.59, 14.39], [-4.26, 13.27, 14.54], [-1.84, 10.85, 16.4], [-3.52, 14.2, 16.56], [-2.61, 12.63, 17.75], [-5.13, 5.0, 17.78], [-6.03, 3.42, 18.98], [-4.36, 11.81, 19.13], [-6.77, 4.34, 20.99], [-3.45, 11.03, 21.15], [-4.99, 10.1, 22.37], [-2.58, 12.67, 22.35], [-3.95, 13.65, 23.7], [-0.61, 12.09, 23.43], [2.03, 4.4, 7.62], [-6.44, 6.05, 7.22], [-7.44, 7.43, 8.57], [-10.04, 5.07, 8.61], [-9.1, 6.63, 9.81], [-5.73, 8.3, 9.96], [-8.33, 5.72, 11.81], [-6.64, 9.07, 11.96], [-5.08, 9.98, 13.16], [-7.51, 7.46, 13.19], [-5.95, 6.56, 14.39], [0.77, 3.2, 14.54], [-6.87, 5.81, 16.4], [1.52, 4.12, 16.56], [-7.65, 7.6, 17.75], [-5.13, 10.03, 17.78], [-6.03, 8.46, 18.99], [0.69, 1.73, 19.14], [-6.78, 9.39, 21.0], [-8.46, 6.02, 21.16], [-9.99, 5.08, 22.39], [-7.63, 7.67, 22.39], [1.04, 3.64, 23.69], [-5.69, 7.0, 23.47], [2.03, 9.44, 7.62], [-6.44, 11.08, 7.22], [2.63, 7.43, 8.57], [0.03, 5.07, 8.61], [0.97, 6.63, 9.81], [-5.73, 13.34, 9.96], [1.74, 5.72, 11.81], [3.43, 9.07, 11.96], [-5.08, 15.01, 13.16], [2.56, 7.46, 13.19], [-5.95, 11.59, 14.39], [0.77, 8.24, 14.54], [-6.87, 10.85, 16.4], [1.52, 9.16, 16.56], [2.42, 7.6, 17.75], [4.94, 10.03, 17.78], [4.04, 8.47, 18.99], [0.69, 6.77, 19.13], [3.31, 9.4, 21.01], [1.61, 6.04, 21.15], [0.06, 5.1, 22.35], [2.42, 7.69, 22.4], [1.0, 8.72, 23.68], [-5.66, 12.09, 23.38], [-3.0, 4.4, 7.62], [-1.41, 1.01, 7.22], [-2.4, 2.39, 8.57], [0.03, 10.11, 8.61], [0.97, 11.66, 9.81], [-0.7, 3.27, 9.96], [1.74, 10.75, 11.81], [-1.61, 4.04, 11.96], [-0.04, 4.94, 13.16], [-2.48, 2.42, 13.19], [-0.91, 1.52, 14.39], [-4.26, 3.2, 14.54], [3.2, 10.85, 16.4], [-3.52, 4.12, 16.56], [-2.61, 2.56, 17.75], [-0.1, 5.0, 17.78], [-0.99, 3.42, 18.99], [0.69, 11.82, 19.13], [-1.74, 4.36, 21.0], [1.63, 11.1, 21.15], [0.05, 10.15, 22.29], [-2.59, 2.66, 22.42], [-4.0, 3.66, 23.73], [-0.62, 2.01, 23.45], [-8.5, 6.76, 49.17], [-7.24, 9.28, 47.55], [0.95, 3.62, 46.23], [-6.61, 7.39, 46.23], [-8.5, 6.77, 44.9], [-7.24, 9.29, 43.31], [-8.5, 6.77, 40.9], [-7.24, 9.28, 39.31], [0.95, 3.62, 37.97], [-6.61, 7.39, 37.98], [-8.5, 6.77, 36.64], [-7.24, 9.29, 35.05], [-8.5, 6.77, 32.64], [-7.23, 9.28, 31.04], [0.94, 3.61, 29.7], [-6.59, 7.39, 29.69], [-8.49, 6.77, 28.37], [-7.21, 9.3, 26.73], [-5.98, 11.8, 49.17], [-4.72, 14.32, 47.55], [3.46, 8.65, 46.23], [-4.09, 12.43, 46.23], [-5.99, 11.8, 44.9], [-4.72, 14.32, 43.31], [-5.98, 11.8, 40.9], [-4.72, 14.32, 39.31], [3.47, 8.66, 37.97], [-4.09, 12.43, 37.98], [-5.98, 11.8, 36.64], [-4.72, 14.32, 35.05], [-5.98, 11.8, 32.64], [-4.72, 14.33, 31.05], [3.46, 8.66, 29.75], [-4.08, 12.44, 29.72], [-5.97, 11.8, 28.41], [-4.76, 14.35, 26.81], [-2.2, 13.06, 49.17], [-5.98, 5.5, 47.55], [-7.87, 4.88, 46.23], [-5.35, 3.62, 46.23], [-2.21, 13.06, 44.9], [-5.98, 5.51, 43.31], [-2.2, 13.06, 40.9], [-5.98, 5.51, 39.31], [-7.87, 4.88, 37.97], [-5.35, 3.62, 37.98], [-2.2, 13.06, 36.64], [-5.98, 5.51, 35.05], [-2.2, 13.06, 32.64], [-5.97, 5.51, 31.03], [-7.85, 4.89, 29.69], [-5.35, 3.63, 29.66], [-2.2, 13.07, 28.37], [-6.0, 5.52, 26.62], [-3.46, 4.25, 49.17], [-2.21, 6.76, 47.55], [-4.09, 6.14, 46.23], [-1.57, 4.88, 46.23], [-3.47, 4.25, 44.9], [-2.2, 6.77, 43.31], [-3.46, 4.25, 40.9], [-2.2, 6.77, 39.31], [-4.09, 6.14, 37.97], [-1.57, 4.88, 37.98], [-3.46, 4.25, 36.64], [-2.2, 6.77, 35.05], [-3.46, 4.25, 32.64], [-2.2, 6.76, 31.03], [-4.09, 6.13, 29.65], [-1.58, 4.87, 29.67], [-3.46, 4.25, 28.31], [-2.16, 6.78, 26.63], [-4.72, 8.02, 49.17], [-3.47, 10.54, 47.55], [-5.35, 9.91, 46.23], [-2.83, 8.65, 46.23], [-4.73, 8.02, 44.9], [-3.46, 10.54, 43.31], [-4.72, 8.02, 40.9], [-3.46, 10.54, 39.31], [-5.35, 9.92, 37.97], [-2.83, 8.65, 37.98], [-4.72, 8.02, 36.64], [-3.46, 10.54, 35.05], [-4.72, 8.02, 32.64], [-3.46, 10.54, 31.04], [-5.33, 9.9, 29.72], [-2.83, 8.65, 29.68], [-4.71, 8.03, 28.34], [-3.46, 10.59, 26.72], [-0.94, 9.28, 49.17], [0.31, 11.8, 47.55], [-1.57, 11.17, 46.23], [0.95, 9.91, 46.23], [-0.95, 9.28, 44.9], [0.31, 11.8, 43.31], [-0.94, 9.28, 40.9], [0.32, 11.8, 39.31], [-1.57, 11.17, 37.97], [0.94, 9.91, 37.98], [-0.95, 9.28, 36.64], [0.31, 11.8, 35.05], [-0.94, 9.28, 32.64], [0.31, 11.81, 31.04], [-1.57, 11.18, 29.71], [0.93, 9.92, 29.71], [-0.95, 9.28, 28.38], [0.3, 11.75, 26.69], [2.83, 10.54, 49.17], [-0.95, 2.99, 47.55], [-2.83, 2.36, 46.23], [-0.31, 1.1, 46.23], [2.83, 10.54, 44.9], [-0.94, 2.99, 43.31], [2.84, 10.54, 40.9], [-0.94, 2.99, 39.31], [-2.83, 2.36, 37.97], [-0.31, 1.1, 37.98], [2.83, 10.54, 36.64], [-0.94, 2.99, 35.05], [2.84, 10.54, 32.64], [-0.95, 2.99, 31.04], [-2.85, 2.37, 29.69], [-0.32, 1.12, 29.73], [2.83, 10.54, 28.4], [-0.96, 2.96, 26.7], [0.32, 5.5, 49.17], [1.57, 8.02, 47.55], [-0.31, 7.39, 46.23], [2.21, 6.13, 46.23], [0.31, 5.51, 44.9], [1.57, 8.03, 43.31], [0.32, 5.51, 40.9], [1.58, 8.03, 39.31], [-0.31, 7.4, 37.97], [2.2, 6.13, 37.98], [0.31, 5.51, 36.64], [1.57, 8.03, 35.05], [0.32, 5.51, 32.64], [1.57, 8.02, 31.05], [-0.33, 7.38, 29.71], [2.21, 6.12, 29.74], [0.32, 5.5, 28.38], [1.61, 7.99, 26.82]], "largest_force_eV_per_A": 0.056}, "notes_on_the_results": {"warnings": ["In the slab of ThOTe, the elements' potentials have shifted from the bulk's by amounts that differ by 0.38 eV, and their mean places its edges."]}, "run_times": ["structure search with the learned potential PET-MAD and D3 (264 atoms): 601 s on 16 vCPUs (AMD EPYC).", "r²SCAN+rVV10 potentials and edges of a bulk crystal in our DFT code, 2 runs (6 to 24 atoms): 5 to 7 s each on 16 vCPUs (AMD EPYC).", "HSE06 band edges of a bulk crystal in our DFT code (24 atoms): 18 s on 60 vCPUs (AMD EPYC).", "HSE06 band edges of a bulk crystal in our DFT code (6 atoms): 14 s on 16 vCPUs (AMD EPYC).", "r²SCAN+rVV10 relaxation of a slab in our DFT code, 3 runs (120 to 264 atoms): 126 to 3,206 s each on 16 vCPUs (Intel Xeon).", "r²SCAN+rVV10 single point of a slab in our DFT code, 3 runs (120 to 264 atoms): 77 to 387 s each on 16 vCPUs (Intel Xeon)."]}